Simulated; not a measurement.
{"material": "Aea2 Si₂CN₄(100) on Ia-3 In₂O₃(100)", "family": "junctions of semiconductors and insulators", "design": {"substrate": "In2O3", "film": "Si2CN4", "fit": 1}, "method": "One abrupt interface between two stoichiometric slabs in vacuum, at 0 K, with the film strained to the substrate. Indices are on the axes of each space group's standard setting. Each crystal was relaxed beforehand in r²SCAN+rVV10 in VASP. The learned potential PET-MAD ranked its faces and endings, and with D3 chose the arrangement, and but for magnetic metals and some other magnets set the film's thinning and inner displacements and each slab's far face, which DFT holds as they are. r²SCAN+rVV10 in our DFT code (PAW, 480 eV, dipole correction) relaxed up to 6 Å on each side of the interface, and the same atoms of each slab alone, for up to three pairs of endings. The values are those of the pair with the highest work of separation less the cost of its two cuts, which is the potential's less what the bare slabs gain in DFT. Band edges are those of the unstrained bulk crystals in HSE06, plus any spin–orbit shift from r²SCAN in VASP, lined up by the atoms' potentials in each slab's middle, and followed to the interface along any field there.", "check_against_measurements": {"summary": "The valence offsets were compared with published measurements on 103 pairs, whatever face was measured, and the conduction offsets on 40, many of them derived from measured gaps. They were 0.91 and 0.93 eV off (root mean square). Half of the valence offsets were within 0.38 eV, but 19 missed by over 1 eV, and the worst by 3.9 eV. Sorted afterwards, those with a face that is said to be made neutral by a partly filled plane, or with a warning of a field, did no better than predicting no change, and those with a gap of over 6 eV were about 1.2 eV off. The work and the dipole are unchecked. About a fifth of the library was added after this comparison: most of its magnets, ordered alloys and semimetals, every crystal of over 24 atoms, and those with Pr, Nd or a noble gas.", "properties": {"valence offset": {"bar": "missed, with a mean error in a change of 0.92 eV, against a bar of 0.35 and 1.76 for predicting no change", "least_change_taken_as_resolved": "0.95 eV"}, "conduction offset": {"bar": "missed, with a mean error in a change of 0.70 eV, against a bar of 0.35 and 1.42 for predicting no change", "least_change_taken_as_resolved": "0.95 eV"}}}, "known_limit": "Our DFT code often warns that a k-mesh, which is shifted off Γ, lacks the crystal's symmetry. For 107 bulk crystals with that warning, the HSE06 gaps were within 0.1 eV of VASP's. Its effect on the slabs is untested.", "warnings": ["Only those faces of In₂O₃ that have small cells were tried, so it may have one of lower energy.", "Nothing tests how far the two crystals would react in time, or whether this interface could be grown. Other faces, endings or oxygen contents can give very different values."], "caution": "Some of these results are doubtful; see the notes after them.", "substrate": {"formula": "In2O3", "space_group": "Ia-3", "lattice_lengths_A": [10.15, 10.15, 10.15], "face": "(100)", "cells_in_the_ending": 1, "outer_planes_before_relaxing": "O₂, In₂ at 1.2 Å, In₂ at 1.5 Å, O₆ at 2.3 Å (the cut goes through a plane of O₈, and leaves it partly filled, with O₂)", "on_the_relaxed_bare_face": "each element's outermost atom lies at a depth of 0.0 Å for O and 1.1 Å for In", "hse06_gap_eV": 2.6, "r2scan_rvv10_gap_without_spin_orbit_coupling_eV": 1.61, "spin_orbit_coupling_included": true, "bare_ionisation_energy_eV": 8.21, "bare_electron_affinity_eV": 5.6}, "film": {"formula": "Si2CN4", "space_group": "Aea2", "lattice_lengths_A": [5.447, 13.937, 4.835], "face": "(100)", "cells_in_the_ending": 1, "outer_planes_before_relaxing": "SiN, CN₂ at 0.7 Å, SiN at 1.3 Å, SiN at 2.8 Å", "on_the_relaxed_bare_face": "each element's outermost atom lies at a depth of 0.0 Å for N, 0.6 Å for Si and 0.7 Å for C", "note": "The lattice lengths are the unstrained crystal's, and the bare levels the strained film's.", "hse06_gap_eV": 5.77, "r2scan_rvv10_gap_without_spin_orbit_coupling_eV": 4.9, "spin_orbit_coupling_included": false, "bare_ionisation_energy_eV": 7.79, "bare_electron_affinity_eV": 2.02}, "fit": "3 cells of Si₂CN₄(100) on 1 of In₂O₃(100), with [013] along [001], in 103.0 Å² and 307 atoms; the film is strained by +3.0% and −1.0% in the plane and −1.5% along its normal", "values": {"valence_offset_eV": 0.38, "conduction_offset_eV": 3.54, "work_of_separation_J_per_m2": 1.73, "shortest_distance_across_A": 1.57, "interface_dipole_eV": -0.04, "alignment": "staggered (type II), with the lower conduction edge in In₂O₃ and the higher valence edge in Si₂CN₄"}, "standard_errors": {"work_of_separation_J_per_m2": 0.05, "valence_offset_eV": 0.42, "conduction_offset_eV": 0.42, "interface_dipole_eV": 0.84, "shortest_distance_across_A": 0.02}, "definitions": {"valence_offset_eV": "The film's valence edge less the substrate's.", "conduction_offset_eV": "The film's conduction edge less the substrate's.", "work_of_separation_J_per_m2": "The energy to part the interface into two relaxed slabs, with the film still strained.", "shortest_distance_across_A": "The shortest distance between an atom of the substrate and one of the film.", "interface_dipole_eV": "How far joining raises the film's levels against the substrate's, from where a common vacuum level puts them.", "standard_errors": "Rough allowances for tied endings, a field in a slab, charge in r²SCAN's bands or a semimetal's gap on the k-mesh. They aren't statistical, and leave out the method's own error."}, "search": ["the learned potential PET-MAD, with D3's dispersion, relaxed 96 placings of 2 pairs of endings, and has a work of separation of 1.76 J/m² for this one", "In₂O₃ ends, before relaxing and in one cell of its face, in O₂, In₂ at 1.2 Å, In₂ at 1.5 Å, O₆ at 2.3 Å (the cut goes through a plane of O₈, and leaves it partly filled, with O₂)", "Si₂CN₄ ends, before relaxing and in one cell of its face, in SiN, CN₂ at 0.7 Å, SiN at 1.3 Å, SiN at 2.8 Å"], "other_endings": ["in the same DFT with In₂O₃ ending in O, In₂ at 1.2 Å, In₂ at 1.5 Å, O₇ at 2.4 Å (the cut goes through a plane of O₈, and leaves it partly filled, with O), which ranks 0.04 J/m² behind: valence offset +1.21 eV, conduction offset +4.38 eV, dipole +1.65 eV and work of separation 1.84 J/m², with a bare ionisation energy of 7.35 eV for In₂O₃ and Si–O nearest across (its joined cell's furthest atom, of O, moved 1.25 Å; less sure, for states deep in a bare slab's gap, a rearranged joined cell and the start of a reaction or of mixing)", "another pair of endings ties with the first, in this ranking or in the potential's alone, so its values could have come first"], "bonding": "shortest distance across 1.57 Å (Si–O, the film's atom first); contacts within 1.17 times their covalent radii and 0.7 Å of both atoms' shortest: Si–O 1.9 per nm² at 1.57–1.59 Å, N–In 2.9 per nm² at 2.10–2.15 Å", "structure": {"cell_A": [[10.15, 0.0, 0.0], [0.0, 10.15, 0.0], [0.0, 0.0, 56.0]], "symbols": "O O In In In In O O O O O O O O O O In In In In In In In In O O O O O O O O O O O O In In In In In In In In O O O O O O O O O O O O In In In In In In In In O O O O O O O O O O O O In In In In In In In In O O O O O O O O O O O O In In In In In In In In O O O O O O O O O O O O In In In In In In In In O O O O O O O O O O O O In In In In In In In In O O O O O O O O O O In In In In O O N Si N C N Si N N Si N C N Si N N Si N C N Si N N Si N C N Si N N Si N C N Si N N Si N C N Si N N Si N C N Si N N Si N C N Si N N Si N C N Si N N Si N C N Si N N Si N C N Si N N Si N C N Si N N Si N C N Si N N Si N C N Si N N Si N C N Si N N Si N C N Si N N Si N C N Si N N Si N C N Si N N Si N C N Si N N Si N C N Si N N Si N C N Si N", "substrate_atoms": 160, "positions_from_the_learned_potential_A": [[8.84, 6.26, 7.61], [6.41, 3.89, 7.61], [5.58, 2.58, 8.82], [9.66, 7.57, 8.82], [2.54, 10.15, 9.37], [7.62, 5.08, 8.84], [1.37, 8.39, 9.51], [8.96, 3.63, 9.85], [6.27, 6.53, 9.85], [3.72, 1.76, 9.51], [8.68, 9.07, 9.87], [6.56, 1.08, 9.87], [6.18, 3.77, 10.46], [1.16, 1.14, 10.35], [9.04, 6.38, 10.45], [3.92, 9.01, 10.36], [7.53, 7.68, 11.12], [7.7, 2.47, 11.12], [2.54, 2.45, 11.27], [2.54, 7.7, 11.27], [5.19, 0.32, 11.22], [9.93, 4.76, 11.3], [10.04, 9.84, 11.22], [5.3, 5.39, 11.3], [9.04, 1.22, 12.22], [3.9, 3.89, 12.13], [6.19, 8.94, 12.22], [1.18, 6.27, 12.14], [3.56, 1.08, 12.53], [1.52, 9.07, 12.53], [6.69, 6.25, 12.65], [8.54, 3.91, 12.65], [3.91, 6.62, 12.47], [6.31, 1.55, 12.68], [8.92, 8.61, 12.68], [1.17, 3.53, 12.47], [2.54, 5.07, 13.38], [7.61, 0.0, 13.44], [9.8, 2.53, 13.76], [0.31, 7.62, 13.74], [5.43, 7.62, 13.76], [4.77, 2.53, 13.74], [7.61, 5.08, 14.13], [2.54, 0.0, 14.1], [6.28, 3.51, 14.86], [3.87, 8.58, 14.86], [1.2, 1.57, 14.86], [8.95, 6.64, 14.86], [6.64, 9.04, 14.95], [8.58, 1.11, 14.95], [3.51, 3.96, 14.95], [1.57, 6.19, 14.95], [1.11, 8.95, 15.32], [6.19, 6.28, 15.32], [3.96, 1.2, 15.32], [9.04, 3.87, 15.32], [2.54, 2.54, 16.28], [2.54, 7.61, 16.28], [7.61, 7.61, 16.28], [7.61, 2.54, 16.28], [0.0, 5.42, 16.28], [5.08, 9.81, 16.28], [5.08, 4.73, 16.28], [0.0, 0.34, 16.28], [3.96, 6.28, 17.25], [9.04, 8.95, 17.25], [1.11, 3.87, 17.25], [6.19, 1.2, 17.25], [8.58, 6.19, 17.62], [6.64, 3.96, 17.62], [1.57, 1.11, 17.62], [3.51, 9.04, 17.62], [8.95, 1.57, 17.71], [1.2, 6.64, 17.71], [3.87, 3.51, 17.71], [6.28, 8.58, 17.71], [7.61, 0.0, 18.48], [2.54, 5.08, 18.48], [4.73, 7.61, 18.82], [5.42, 2.54, 18.82], [0.34, 2.54, 18.82], [9.81, 7.61, 18.82], [2.54, 0.0, 19.16], [7.61, 5.08, 19.16], [1.2, 8.58, 19.93], [8.95, 3.51, 19.93], [6.28, 6.64, 19.93], [3.87, 1.57, 19.93], [1.57, 3.96, 20.02], [3.51, 6.19, 20.02], [8.58, 9.04, 20.02], [6.64, 1.11, 20.02], [6.19, 3.87, 20.39], [1.11, 1.2, 20.39], [9.04, 6.28, 20.39], [3.96, 8.95, 20.39], [7.61, 7.61, 21.36], [7.61, 2.54, 21.36], [2.54, 2.54, 21.36], [2.54, 7.61, 21.36], [5.08, 0.34, 21.36], [0.0, 4.73, 21.36], [0.0, 9.81, 21.36], [5.08, 5.42, 21.36], [9.04, 1.2, 22.33], [3.96, 3.87, 22.33], [6.19, 8.95, 22.33], [1.11, 6.28, 22.33], [3.51, 1.11, 22.7], [1.57, 9.04, 22.7], [6.64, 6.19, 22.7], [8.58, 3.96, 22.7], [3.87, 6.64, 22.79], [6.28, 1.57, 22.79], [8.95, 8.58, 22.79], [1.2, 3.51, 22.79], [2.52, 5.08, 23.5], [7.61, 10.15, 23.54], [9.84, 2.52, 23.89], [0.34, 7.63, 23.92], [5.38, 7.64, 23.91], [4.72, 2.53, 23.88], [7.64, 5.1, 24.26], [2.54, 10.14, 24.23], [6.28, 3.52, 25.12], [3.84, 8.57, 25.04], [1.24, 1.56, 24.97], [8.97, 6.65, 25.23], [6.57, 9.07, 25.09], [8.63, 1.08, 25.04], [3.45, 3.94, 24.98], [1.61, 6.22, 25.05], [1.07, 8.97, 25.45], [6.23, 6.29, 25.51], [4.03, 1.17, 25.41], [9.02, 3.89, 25.48], [2.63, 2.41, 26.47], [2.44, 7.73, 26.54], [7.62, 7.81, 26.43], [7.56, 2.36, 26.35], [0.18, 5.33, 26.36], [5.04, 9.84, 26.53], [4.93, 4.8, 26.25], [0.03, 0.36, 26.49], [4.0, 6.33, 27.42], [8.92, 9.1, 27.38], [1.11, 3.77, 27.46], [6.33, 1.04, 27.43], [1.6, 1.07, 27.72], [3.56, 9.05, 27.81], [8.9, 1.83, 27.83], [1.2, 6.52, 27.79], [4.01, 3.54, 27.58], [6.37, 8.38, 28.08], [7.73, 0.07, 28.7], [2.6, 5.0, 28.32], [4.62, 7.69, 28.92], [0.48, 2.28, 28.98], [9.85, 0.6, 29.94], [3.24, 4.38, 30.1], [8.72, 2.15, 48.39], [9.42, 3.49, 47.82], [8.73, 5.0, 47.78], [7.77, 5.76, 47.73], [0.12, 9.95, 47.66], [8.97, 0.91, 47.31], [0.79, 3.34, 47.04], [9.32, 1.56, 45.7], [0.63, 2.46, 45.53], [1.97, 1.45, 45.21], [6.19, 3.97, 45.06], [7.07, 3.15, 44.92], [8.06, 1.8, 44.54], [0.39, 3.73, 44.36], [8.84, 2.04, 43.01], [9.73, 3.51, 42.85], [8.8, 4.92, 42.52], [7.84, 5.64, 42.35], [0.17, 9.82, 42.22], [9.06, 0.77, 41.85], [0.83, 3.27, 41.68], [9.29, 1.58, 40.34], [0.6, 2.47, 40.17], [1.87, 1.38, 39.8], [6.16, 3.98, 39.65], [7.11, 3.25, 39.5], [8.04, 1.82, 39.17], [0.38, 3.74, 39.0], [8.84, 2.04, 37.65], [9.73, 3.51, 37.48], [8.8, 4.92, 37.15], [7.84, 5.64, 36.98], [0.17, 9.82, 36.85], [9.06, 0.77, 36.49], [0.83, 3.27, 36.31], [9.32, 1.55, 34.98], [0.6, 2.46, 34.8], [1.9, 1.37, 34.56], [6.2, 3.86, 34.35], [7.07, 3.05, 34.15], [8.09, 1.72, 33.77], [0.42, 3.67, 33.6], [8.91, 1.91, 32.27], [9.79, 3.37, 32.05], [8.63, 4.67, 31.83], [7.71, 5.42, 31.91], [10.03, 9.43, 32.23], [9.07, 0.44, 31.31], [0.8, 3.33, 30.83], [5.33, 8.92, 48.39], [6.04, 0.1, 47.82], [5.35, 1.62, 47.78], [4.38, 2.37, 47.73], [6.89, 6.56, 47.66], [5.59, 7.67, 47.31], [7.56, 10.11, 47.04], [5.94, 8.33, 45.7], [7.4, 9.23, 45.53], [8.74, 8.22, 45.21], [2.81, 0.59, 45.06], [3.69, 9.92, 44.92], [4.68, 8.56, 44.54], [7.16, 0.34, 44.36], [5.46, 8.81, 43.01], [6.35, 0.13, 42.85], [5.42, 1.54, 42.52], [4.46, 2.26, 42.35], [6.94, 6.44, 42.22], [5.67, 7.54, 41.85], [7.6, 10.03, 41.68], [5.9, 8.35, 40.34], [7.36, 9.23, 40.17], [8.64, 8.14, 39.8], [2.78, 0.6, 39.65], [3.72, 10.01, 39.5], [4.65, 8.59, 39.17], [7.15, 0.35, 39.0], [5.46, 8.81, 37.65], [6.35, 0.13, 37.48], [5.42, 1.54, 37.15], [4.46, 2.26, 36.98], [6.94, 6.44, 36.85], [5.67, 7.54, 36.49], [7.6, 10.03, 36.31], [5.92, 8.33, 35.0], [7.39, 9.21, 34.81], [8.66, 8.08, 34.57], [2.69, 0.48, 34.43], [3.51, 9.73, 34.34], [4.65, 8.6, 33.89], [7.21, 0.27, 33.6], [5.46, 8.79, 32.39], [6.37, 0.06, 32.06], [5.27, 1.35, 31.88], [4.29, 2.05, 31.99], [6.8, 6.23, 31.97], [5.4, 7.14, 31.99], [7.51, 10.06, 30.84], [1.95, 5.53, 48.39], [2.66, 6.87, 47.82], [1.97, 8.38, 47.78], [1.0, 9.14, 47.73], [3.5, 3.18, 47.66], [2.21, 4.29, 47.31], [4.17, 6.72, 47.04], [2.55, 4.95, 45.7], [4.01, 5.85, 45.53], [5.35, 4.83, 45.21], [9.57, 7.36, 45.06], [0.3, 6.53, 44.92], [1.3, 5.18, 44.54], [3.78, 7.11, 44.36], [2.08, 5.43, 43.01], [2.96, 6.9, 42.85], [2.04, 8.31, 42.52], [1.07, 9.02, 42.35], [3.55, 3.05, 42.22], [2.29, 4.16, 41.85], [4.22, 6.65, 41.68], [2.52, 4.96, 40.34], [3.98, 5.85, 40.17], [5.26, 4.76, 39.8], [9.55, 7.37, 39.65], [0.34, 6.63, 39.5], [1.27, 5.21, 39.17], [3.77, 7.12, 39.0], [2.08, 5.43, 37.65], [2.96, 6.9, 37.48], [2.04, 8.31, 37.15], [1.07, 9.02, 36.98], [3.55, 3.05, 36.85], [2.29, 4.16, 36.49], [4.22, 6.65, 36.31], [2.56, 4.95, 34.96], [4.06, 5.76, 34.81], [5.37, 4.71, 34.58], [9.53, 7.27, 34.37], [0.28, 6.47, 34.2], [1.29, 5.15, 33.79], [4.11, 6.94, 33.43], [2.09, 5.37, 32.28], [2.92, 6.82, 31.95], [1.91, 8.15, 31.92], [0.87, 8.78, 32.05], [3.31, 2.75, 32.16], [2.34, 3.92, 31.3], [4.21, 6.9, 30.83]], "relaxed_positions_A": [[8.84, 6.26, 7.61], [6.41, 3.89, 7.61], [5.58, 2.58, 8.82], [9.66, 7.57, 8.82], [2.54, 10.15, 9.37], [7.62, 5.08, 8.84], [1.37, 8.39, 9.51], [8.96, 3.63, 9.85], [6.27, 6.53, 9.85], [3.72, 1.76, 9.51], [8.68, 9.07, 9.87], [6.56, 1.08, 9.87], [6.18, 3.77, 10.46], [1.16, 1.14, 10.35], [9.04, 6.38, 10.45], [3.92, 9.01, 10.36], [7.53, 7.68, 11.12], [7.7, 2.47, 11.12], [2.54, 2.45, 11.27], [2.54, 7.7, 11.27], [5.19, 0.32, 11.22], [9.93, 4.76, 11.3], [10.04, 9.84, 11.22], [5.3, 5.39, 11.3], [9.04, 1.22, 12.22], [3.9, 3.89, 12.13], [6.19, 8.94, 12.22], [1.18, 6.27, 12.14], [3.56, 1.08, 12.53], [1.52, 9.07, 12.53], [6.69, 6.25, 12.65], [8.54, 3.91, 12.65], [3.91, 6.62, 12.47], [6.31, 1.55, 12.68], [8.92, 8.61, 12.68], [1.17, 3.53, 12.47], [2.54, 5.07, 13.38], [7.61, 0.0, 13.44], [9.8, 2.53, 13.76], [0.31, 7.62, 13.74], [5.43, 7.62, 13.76], [4.77, 2.53, 13.74], [7.61, 5.08, 14.13], [2.54, 0.0, 14.1], [6.28, 3.51, 14.86], [3.87, 8.58, 14.86], [1.2, 1.57, 14.86], [8.95, 6.64, 14.86], [6.64, 9.04, 14.95], [8.58, 1.11, 14.95], [3.51, 3.96, 14.95], [1.57, 6.19, 14.95], [1.11, 8.95, 15.32], [6.19, 6.28, 15.32], [3.96, 1.2, 15.32], [9.04, 3.87, 15.32], [2.54, 2.54, 16.28], [2.54, 7.61, 16.28], [7.61, 7.61, 16.28], [7.61, 2.54, 16.28], [0.0, 5.42, 16.28], [5.08, 9.81, 16.28], [5.08, 4.73, 16.28], [0.0, 0.34, 16.28], [3.96, 6.28, 17.25], [9.04, 8.95, 17.25], [1.11, 3.87, 17.25], [6.19, 1.2, 17.25], [8.58, 6.19, 17.62], [6.64, 3.96, 17.62], [1.57, 1.11, 17.62], [3.51, 9.04, 17.62], [8.95, 1.57, 17.71], [1.2, 6.64, 17.71], [3.87, 3.51, 17.71], [6.28, 8.58, 17.71], [7.61, 0.0, 18.48], [2.54, 5.08, 18.48], [4.73, 7.61, 18.82], [5.42, 2.54, 18.82], [0.34, 2.54, 18.82], [9.81, 7.61, 18.82], [2.54, 0.0, 19.16], [7.61, 5.08, 19.16], [1.2, 8.58, 19.93], [8.95, 3.51, 19.93], [6.28, 6.64, 19.93], [3.87, 1.57, 19.93], [1.57, 3.96, 20.02], [3.51, 6.19, 20.02], [8.58, 9.04, 20.02], [6.64, 1.11, 20.02], [6.19, 3.87, 20.39], [1.11, 1.2, 20.39], [9.04, 6.28, 20.39], [3.96, 8.95, 20.39], [7.61, 7.61, 21.36], [7.61, 2.54, 21.36], [2.54, 2.54, 21.36], [2.54, 7.61, 21.36], [5.08, 0.34, 21.36], [0.0, 4.73, 21.36], [0.0, 9.81, 21.36], [5.08, 5.42, 21.36], [9.04, 1.2, 22.33], [3.96, 3.87, 22.33], [6.19, 8.95, 22.33], [1.11, 6.28, 22.33], [3.51, 1.11, 22.7], [1.57, 9.04, 22.7], [6.64, 6.19, 22.7], [8.58, 3.96, 22.7], [3.87, 6.64, 22.79], [6.28, 1.57, 22.79], [8.95, 8.58, 22.79], [1.2, 3.51, 22.79], [2.53, 5.08, 23.5], [7.61, 10.15, 23.54], [9.84, 2.52, 23.9], [0.35, 7.63, 23.92], [5.38, 7.64, 23.91], [4.73, 2.52, 23.88], [7.64, 5.1, 24.27], [2.55, 10.14, 24.24], [6.29, 3.52, 25.11], [3.84, 8.56, 25.04], [1.24, 1.56, 24.97], [8.97, 6.66, 25.22], [6.57, 9.07, 25.08], [8.63, 1.08, 25.04], [3.46, 3.94, 24.98], [1.61, 6.22, 25.04], [1.07, 8.97, 25.45], [6.24, 6.29, 25.51], [4.03, 1.17, 25.41], [9.02, 3.9, 25.48], [2.63, 2.42, 26.47], [2.44, 7.73, 26.54], [7.61, 7.81, 26.42], [7.57, 2.36, 26.34], [0.18, 5.33, 26.36], [5.04, 9.83, 26.53], [4.93, 4.8, 26.26], [0.04, 0.37, 26.49], [3.99, 6.34, 27.42], [8.91, 9.1, 27.37], [1.11, 3.77, 27.44], [6.35, 1.04, 27.41], [1.6, 1.07, 27.72], [3.54, 9.06, 27.82], [8.91, 1.84, 27.82], [1.19, 6.52, 27.78], [4.02, 3.54, 27.59], [6.36, 8.38, 28.07], [7.73, 0.07, 28.71], [2.6, 5.0, 28.33], [4.61, 7.7, 28.92], [0.49, 2.29, 28.98], [9.84, 0.61, 29.93], [3.24, 4.38, 30.1], [8.72, 2.14, 48.39], [9.43, 3.48, 47.82], [8.74, 4.99, 47.78], [7.77, 5.75, 47.73], [0.13, 9.94, 47.66], [8.98, 0.9, 47.31], [0.8, 3.33, 47.04], [9.33, 1.55, 45.7], [0.64, 2.45, 45.53], [1.98, 1.44, 45.21], [6.2, 3.96, 45.06], [7.08, 3.14, 44.92], [8.07, 1.79, 44.54], [0.4, 3.72, 44.36], [8.85, 2.03, 43.01], [9.74, 3.5, 42.85], [8.81, 4.91, 42.52], [7.85, 5.63, 42.35], [0.18, 9.81, 42.22], [9.06, 0.76, 41.85], [0.84, 3.26, 41.68], [9.29, 1.57, 40.34], [0.6, 2.46, 40.17], [1.88, 1.37, 39.8], [6.17, 3.97, 39.65], [7.11, 3.24, 39.5], [8.05, 1.81, 39.17], [0.39, 3.73, 39.0], [8.85, 2.03, 37.64], [9.74, 3.5, 37.48], [8.81, 4.91, 37.15], [7.85, 5.63, 36.98], [0.18, 9.81, 36.85], [9.06, 0.76, 36.49], [0.84, 3.26, 36.31], [9.33, 1.53, 34.97], [0.61, 2.44, 34.8], [1.92, 1.37, 34.55], [6.22, 3.86, 34.36], [7.08, 3.04, 34.16], [8.1, 1.71, 33.77], [0.43, 3.66, 33.59], [8.91, 1.92, 32.27], [9.79, 3.37, 32.05], [8.64, 4.68, 31.84], [7.71, 5.43, 31.91], [10.03, 9.45, 32.22], [9.07, 0.44, 31.31], [0.79, 3.34, 30.83], [5.34, 8.91, 48.39], [6.05, 0.09, 47.82], [5.36, 1.61, 47.78], [4.39, 2.37, 47.73], [6.89, 6.55, 47.66], [5.6, 7.66, 47.31], [7.56, 10.1, 47.04], [5.94, 8.32, 45.7], [7.4, 9.22, 45.53], [8.74, 8.21, 45.21], [2.82, 0.58, 45.06], [3.69, 9.91, 44.92], [4.69, 8.55, 44.54], [7.17, 0.33, 44.36], [5.47, 8.8, 43.01], [6.35, 0.12, 42.85], [5.43, 1.53, 42.52], [4.46, 2.25, 42.35], [6.94, 6.43, 42.22], [5.68, 7.53, 41.85], [7.61, 10.02, 41.68], [5.91, 8.34, 40.34], [7.37, 9.22, 40.17], [8.65, 8.13, 39.8], [2.79, 0.59, 39.65], [3.73, 10.0, 39.5], [4.66, 8.58, 39.17], [7.16, 0.34, 39.0], [5.47, 8.8, 37.64], [6.35, 0.12, 37.48], [5.43, 1.53, 37.15], [4.46, 2.25, 36.98], [6.94, 6.43, 36.85], [5.68, 7.53, 36.49], [7.61, 10.02, 36.31], [5.93, 8.32, 35.0], [7.4, 9.2, 34.81], [8.68, 8.08, 34.58], [2.7, 0.46, 34.43], [3.5, 9.7, 34.35], [4.66, 8.59, 33.89], [7.22, 0.25, 33.59], [5.47, 8.79, 32.39], [6.36, 0.06, 32.06], [5.26, 1.35, 31.91], [4.28, 2.05, 32.01], [6.79, 6.24, 31.95], [5.4, 7.13, 31.98], [7.5, 10.07, 30.84], [1.96, 5.52, 48.39], [2.66, 6.86, 47.82], [1.97, 8.37, 47.78], [1.01, 9.13, 47.73], [3.51, 3.17, 47.66], [2.21, 4.28, 47.31], [4.18, 6.71, 47.04], [2.56, 4.94, 45.7], [4.02, 5.84, 45.53], [5.36, 4.82, 45.21], [9.58, 7.35, 45.06], [0.31, 6.53, 44.92], [1.3, 5.17, 44.54], [3.78, 7.1, 44.36], [2.08, 5.42, 43.01], [2.97, 6.89, 42.85], [2.04, 8.3, 42.52], [1.08, 9.01, 42.35], [3.56, 3.04, 42.22], [2.3, 4.15, 41.85], [4.22, 6.64, 41.68], [2.53, 4.95, 40.34], [3.99, 5.84, 40.17], [5.26, 4.75, 39.8], [9.55, 7.36, 39.65], [0.35, 6.62, 39.5], [1.28, 5.2, 39.17], [3.77, 7.11, 39.0], [2.08, 5.42, 37.64], [2.97, 6.89, 37.48], [2.04, 8.3, 37.15], [1.08, 9.01, 36.98], [3.56, 3.04, 36.85], [2.3, 4.15, 36.49], [4.22, 6.64, 36.31], [2.57, 4.94, 34.96], [4.07, 5.75, 34.81], [5.39, 4.72, 34.57], [9.54, 7.26, 34.39], [0.28, 6.45, 34.22], [1.29, 5.14, 33.79], [4.11, 6.93, 33.42], [2.08, 5.37, 32.28], [2.91, 6.82, 31.96], [1.92, 8.17, 31.95], [0.88, 8.8, 32.06], [3.3, 2.76, 32.16], [2.34, 3.91, 31.3], [4.2, 6.9, 30.82]], "largest_force_eV_per_A": 0.044}, "notes_on_the_results": {"warnings": ["In₂O₃'s bare levels, and so the dipole, are those of its partly filled plane, and may be far from a real surface's. So may the line-up, where the crystals hardly bond.", "The joined cell has rearranged, moving an atom of O in In₂O₃ by 3.9 Å, and another search could end elsewhere.", "The crystals have begun to react or mix, and the values include that. These atoms have lost at least half of their shortest bonds to their own crystal, and are bonded to the other: 1 O of In₂O₃ (from In to Si).", "Alone, the slab of In₂O₃ has rearranged, moving an atom of O by 3.1 Å, much as in the joined cell. Its bare levels are that slab's, and the work is measured against it."]}, "run_times": ["structure search with the learned potential PET-MAD and D3 (307 atoms): 1,688 s on 16 vCPUs (AMD EPYC).", "r²SCAN+rVV10 potentials and edges of a bulk crystal in our DFT code, 2 runs (14 to 40 atoms): 5 to 42 s each on 16 vCPUs (AMD EPYC, Intel Xeon).", "HSE06 band edges of a bulk crystal in our DFT code (40 atoms): 15 s on 60 vCPUs (AMD EPYC).", "HSE06 band edges of a bulk crystal in our DFT code (14 atoms): 16 s on 16 vCPUs (AMD EPYC).", "r²SCAN+rVV10 relaxation of a slab in our DFT code, 5 runs (147 to 307 atoms): 129 to 1,074 s each on 16 vCPUs (AMD EPYC).", "r²SCAN+rVV10 single point of a slab in our DFT code, 5 runs (147 to 307 atoms): 30 to 283 s each on 16 vCPUs (AMD EPYC)."]}